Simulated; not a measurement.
{"film": "amorphous In–Sb oxide (In:Sb = 5:1)", "defect": "one H in an oxygen vacancy", "series": "Single H atoms in oxygen vacancies in amorphous In–Sb oxide (In:Sb = 5:1), from site to site", "method": "Plane-wave PAW DFT in our DFT code, at the one k-point (¼, ¼, ¼) and at the film's own fixed lattice. r²SCAN found the structures, with the middle of a smooth cutoff at 330 eV in the searches and then at 540 eV. HSE06, DD-PBE0 and HISS are single points at those structures, at 510 eV. DD-PBE0 has 1/ε∞ = 0.25 of exact exchange, by the film's calculated ε∞, and HISS is a double range-separated hybrid. An even number of electrons was relaxed without spin, and then tested for a lower magnetic state in r²SCAN, but in the hybrids only at saddles with a narrow gap. \"HSE06, relaxed\" is no single point, but has each structure converged again in HSE06. At each charge DFT relaxed starting structures about the site, and for a full shell that stayed there a learned potential proposed more. The lowest form at the site was taken, which needn't be the lowest in the cell. Where hops were searched, it then settled, step by step, into any lower minimum that it reaches with its electrons kept, either over less than 0.2 eV or, if that minimum is no hop away, by a way no higher than its lowest hop. Values are for the settled form unless they say otherwise. Only forms with the H on metal were searched, and a hydroxyl beside trapped electrons may lie lower, as one did by 1.1 eV in r²SCAN in a cell of amorphous SnO₂. Further electrons count as the defect's if a metal within 4.2 Å of the H has a good share of them, so their trap may be a new bond beside it. Some starts at −1 moved metals, an O or the H by 1 to 3 Å to make room for one, and how fast such a form arises is unknown. The learned potential followed up only the first round of those starts, and only where that gave a new or lower form. A hop moves an O or H by over 1.5 Å to another site, or changes what an H is bonded to. It keeps any trapped electrons at every minimum and saddle on its way, and in r²SCAN has a barrier back of at least 0.15 eV. Its barrier is r²SCAN's highest saddle over the start, with no zero-point energy or correction for images. Where it has several, those within 0.1 eV of that one were tested too, and some lower ones, as where its prefactor is large. Its rate adds the waiting time over any of them that lengthens the wait by a quarter or more in some method. An untested one may still be the slowest. A rate is along that one way, and counts no time in any minimum but the start. A hop's end may fall further. A single hop may be undone, so these aren't the activation energies of diffusion. Climbing-image nudged elastic bands (NEBs) ran towards the likeliest neighbouring minima. A saddle was sought at each hump, and any that converged was relaxed down both sides, until saddles, or NEBs with no hump, joined the two ends, or a few rounds had run. The lowest hops found are given, with each sort of end in turn. Rates are from harmonic transition-state theory with quantum modes and no thermal expansion, times Skodje and Truhlar's tunnelling factor for a parabolic barrier. A prefactor is one saddle's rate divided by exp(−barrier/kT), so it includes the zero-point energy, which the barrier leaves out. Every method's rate has r²SCAN's prefactor, in which any other mode within 15 cm⁻¹ of zero counts as 15. The modes are the whole cell's, at the lower cutoff. Structures and charges are r²SCAN's. A metal counts as bonded to O and to H within 2.65 and 2.45 Å for In and 2.55 and 2.25 Å for Sb. A bond to O is broken or made if it passes that by 0.15 Å on both sides. Coordinates are in Å from the O, the vacant site, the H or the middle of two H.", "film's_making": "The film is modelled by 6 cubic and periodic cells of 160 atoms, with no surface and no hydrogen of their own. They're fully oxidised (In at +3, Sb at +5), so no cation dopes them, and they have no carriers. A learned potential cooled each from a melt, at 30 K/ps from 1,900 to 700 K, at no pressure. Its cations began mixed at random, and cells so small can't show whether they would separate. 4 more of this film's cells were dropped for an O–O bond. r²SCAN relaxed the cells to zero pressure, though a cube keeps a shear stress, mostly of 1 to 2 GPa, and aged them: it put a vacancy (neutral, and +2) or a proton at each O, or a hydride beside each metal atom, relaxed, undid that and relaxed again, and kept forms that were over 0.04 eV lower with no O–O or metal–metal bond. A wider search can still find lower ones. A sputtered or ALD film isn't made so, and its structure may differ.", "known_errors": "A random sample of defects was repeated, across some tens of amorphous oxides of In or Sn with various other cations. At the same structures, 55 r²SCAN barriers differed in VASP by 0.04 eV (root mean square; 5% of their mean). Against the RPA at the same structures, 227 barriers differed by 14% of their mean in r²SCAN, 8% in HSE06, 7% in DD-PBE0 and 18% in HISS (root mean squares). On average r²SCAN's were 7% lower, and HISS's 7% higher. The following tests are of the same methods in amorphous In–Ga–Zn oxides, and not in this film. At 34 sites r²SCAN's search was repeated with twice the effort and another seed. Of their 50 lowest barriers, 37 stayed within 0.05 eV. The rest moved by a median of 24%, and three several-fold, mostly as the defect began in another form. At the full cutoff and with opposite finite differences, 12 hops' r²SCAN prefactors moved by 0.08 of a decade (root mean square; 20%), but the harmonic approximation itself wasn't tested. Converged again in cells eight times as large, in r²SCAN at the lower cutoff, 61 barriers moved by 0.10 eV (root mean square; 12% of their mean), and most where the defect rearranges the film widely. Nine more had saddles whose filled level lay over r²SCAN's conduction edge or within 0.3 eV of it, and at least four of those ionised. Even with their electrons kept at the defect, the nine fell by 25% on average (17% in HSE06 at those structures), and two by over 75%.", "lab_check": "Nothing that this method gives for defects in this film has been checked against measurements. Against six measured amorphous oxides with Sn or Mg, HSE06's gaps were on average 31% too narrow, and HISS's and DD-PBE0's 12 and 15% off (root mean squares). What follows is of the same method in oxides of In, Ga and Zn alone. We found no measured barrier or rate that is known to be this defect's, so these values are unchecked. Models of films' anneals and transistors' drift that were built on like calculations have missed their tests against measurements.", "cell": {"atoms": "In50 Sb10 O100", "side_Å": 12.8, "film's_density_g/cm³": 6.74}, "site": "cell 3, site 106 (In2Sb), an O that was chosen at random, apart from its cell's others, but its defect then led to a lower form of the cell, in which it needn't be a typical one", "charges": [{"charge": "+1", "start": {"vacant_O_site_in_the_perfect_film": {"its_metals_(and_how_many_O_each_has)": "Sb at 1.96 Å (6 O), In at 2.11 Å (6 O), In at 2.11 Å (6 O)", "Bader_charge_e": -1.29, "electron's_potential_energy_over_the_mean_at_O_eV": 0.01}, "hydrogen_is": "H on metal", "hydrogen": [{"nearest_O_Å": 2.514, "its_metals": "Sb at 1.82 Å (5 O), In at 2.20 Å (5 O), In at 2.25 Å (5 O)", "Bader_charge_e": -0.46}]}, "search": "48 relaxations at neighbouring places, 37 NEBs and 48 saddles", "ionising": "It can give electrons to the conduction band, as it becomes a hydroxyl. In r²SCAN the lowest such way found has its top 1.93 eV over the start. That is only an upper bound, and has no rate, since the band lies well over its true edge at this k-point.", "hops": [{"hop": "from H on metal to a hydroxyl", "saddles_on_the_way": 1, "H_moves_Å": [1.84], "film's_change": {"furthest_move": "O by 0.39 Å"}, "saddle": {"its_unstable_mode_moves_most": "H", "hydrogen": [{"nearest_O_Å": 1.429, "next_O_Å": 2.62, "between_those_O_Å": 3.19, "nearest_O's_metals": "In at 2.05 Å (5 O), In at 2.13 Å (5 O), In at 2.28 Å (6 O)", "its_metals": "Sb at 1.96 Å (5 O), In at 2.33 Å (5 O), In at 2.41 Å (5 O)", "Bader_charge_e": -0.01}], "atoms_within_3.5_Å_of_the_moving_H_xyz": "H 0.00 0.00 0.00; O -0.33 1.22 -0.67; Sb 1.24 -1.05 1.10; In 0.56 2.04 0.99; In -1.65 -1.76 0.07; O 2.19 0.77 1.22; O -2.63 -0.27 -0.91; O 1.82 -2.08 -0.51; O -0.13 -2.59 1.30; In -2.38 1.80 -0.70; In 1.09 1.58 -2.41; O 0.33 -0.67 3.01; O -0.95 2.00 2.47; O -0.42 0.22 -3.30", "imaginary_wavenumber_cm⁻¹": 1091}, "end": {"hydrogen_is": "a hydroxyl", "hydrogen": [{"nearest_O_Å": 0.988, "next_O_Å": 1.73, "between_those_O_Å": 2.5, "nearest_O's_metals": "In at 2.08 Å (5 O), In at 2.22 Å (5 O), In at 2.44 Å (7 O)", "Bader_charge_e": 0.61}], "trapped_electrons": {"of_the_highest_filled_level": "Sb with 5 O has 20% (and gains 0.99 e)"}}, "end_over_the_start_eV": {"r²SCAN": -0.57, "HSE06": -0.67, "DD-PBE0": -0.66, "HISS": -0.55, "HSE06, relaxed": -0.66}, "barrier_eV": {"r²SCAN": 0.49, "HSE06": 0.53, "DD-PBE0": 0.54, "HISS": 0.74, "HSE06, relaxed": 0.54}, "barrier's_range_across_methods": {"eV": 0.25, "percent_of_their_mean": 44}, "zero-point_change_eV": -0.08, "rates": {"100 °C": {"prefactor_THz": 66.0, "log10_of_the_rate_per_second": {"r²SCAN": 7.2, "HSE06": 6.7, "DD-PBE0": 6.5, "HISS": 3.8, "HSE06, relaxed": 6.5}, "range_in_decades": 3.4, "H's_rate_over_D's": 3.1}, "250 °C": {"prefactor_THz": 25.0, "log10_of_the_rate_per_second": {"r²SCAN": 8.7, "HSE06": 8.3, "DD-PBE0": 8.2, "HISS": 6.3, "HSE06, relaxed": 8.2}, "range_in_decades": 2.4, "H's_rate_over_D's": 2.0}, "400 °C": {"prefactor_THz": 17.0, "log10_of_the_rate_per_second": {"r²SCAN": 9.6, "HSE06": 9.3, "DD-PBE0": 9.2, "HISS": 7.7, "HSE06, relaxed": 9.2}, "range_in_decades": 1.9, "H's_rate_over_D's": 1.7}}}, {"hop": "from H on metal to a hydroxyl", "saddles_on_the_way": 2, "H_moves_Å": [1.81], "film's_change": {"furthest_move": "O by 1.02 Å", "move_over_0.5_Å": "3 O", "bonds_broken": "2 In–O", "bonds_made": "2 In–O"}, "saddle": {"its_unstable_mode_moves_most": "H", "hydrogen": [{"nearest_O_Å": 1.433, "next_O_Å": 2.74, "between_those_O_Å": 3.74, "nearest_O's_metals": "In at 2.03 Å (5 O), In at 2.14 Å (5 O), In at 2.37 Å (6 O)", "its_metals": "Sb at 2.14 Å (5 O), In at 2.28 Å (5 O), In at 2.31 Å (5 O)", "Bader_charge_e": -0.01}], "atoms_within_3.5_Å_of_the_moving_H_xyz": "H 0.00 0.00 0.00; O -1.23 0.03 -0.73; Sb 1.55 -0.94 1.14; In 0.79 1.99 0.79; In -1.45 -1.79 0.14; O 2.13 -1.61 -0.64; O -0.07 2.54 -1.05; O 0.21 -2.51 1.31; O 2.50 0.82 1.30; In -2.06 2.00 -0.64; O -0.54 1.96 2.49; O 0.70 -0.67 3.08; O -0.01 0.37 -3.26; O -2.24 -1.16 2.14", "imaginary_wavenumber_cm⁻¹": 1330}, "end": {"hydrogen_is": "a hydroxyl", "hydrogen": [{"nearest_O_Å": 0.991, "next_O_Å": 1.72, "between_those_O_Å": 2.5, "nearest_O's_metals": "In at 2.06 Å (5 O), In at 2.22 Å (5 O), In at 2.29 Å (6 O)", "Bader_charge_e": 0.62}], "trapped_electrons": {"of_the_highest_filled_level": "Sb with 5 O has 20% (and gains 0.99 e)"}}, "end_over_the_start_eV": {"r²SCAN": -0.41, "HSE06": -0.56, "DD-PBE0": -0.55, "HISS": -0.46, "HSE06, relaxed": -0.59}, "barrier_eV": {"r²SCAN": 0.86, "HSE06": 0.97, "DD-PBE0": 0.99, "HISS": 1.31, "HSE06, relaxed": 0.94}, "barrier's_range_across_methods": {"eV": 0.45, "percent_of_their_mean": 45}, "zero-point_change_eV": -0.13, "rates": {"100 °C": {"prefactor_THz": 8700.0, "log10_of_the_rate_per_second": {"r²SCAN": 4.3, "HSE06": 2.8, "DD-PBE0": 2.6, "HISS": -1.8, "HSE06, relaxed": 3.3}, "range_in_decades": 6.1, "H's_rate_over_D's": 4.9}, "250 °C": {"prefactor_THz": 1900.0, "log10_of_the_rate_per_second": {"r²SCAN": 7.0, "HSE06": 5.9, "DD-PBE0": 5.8, "HISS": 2.6, "HSE06, relaxed": 6.3}, "range_in_decades": 4.4, "H's_rate_over_D's": 2.4}, "400 °C": {"prefactor_THz": 1100.0, "log10_of_the_rate_per_second": {"r²SCAN": 8.6, "HSE06": 7.8, "DD-PBE0": 7.7, "HISS": 5.2, "HSE06, relaxed": 8.0}, "range_in_decades": 3.4, "H's_rate_over_D's": 1.9}}, "notes": ["Its prefactor is unusually large, as the modes are much softer at the saddle. The harmonic rate may be too high, or another of its saddles may limit it."]}, {"hop": "H moves among the metals", "saddles_on_the_way": 3, "at_the_highest": "a rearrangement on the way", "H_moves_Å": [1.91], "film's_change": {"furthest_move": "Sb by 1.42 Å", "move_over_0.5_Å": "1 Sb, 12 O and 6 In", "bonds_broken": "9 In–O and 2 Sb–O", "bonds_made": "7 In–O and 1 Sb–O"}, "saddle": {"its_unstable_mode_moves_most": "Sb", "hydrogen": [{"nearest_O_Å": 2.332, "its_metals": "Sb at 1.73 Å (5 O)", "Bader_charge_e": -0.31}], "atoms_within_3.5_Å_of_the_moving_H_xyz": "H 0.00 0.00 0.00; Sb 0.89 -1.04 1.05; O -1.28 1.94 0.14; O 1.44 1.21 1.53; O 1.42 -1.93 -0.59; O -0.82 -1.51 1.82; In -2.42 -1.03 0.58; In -0.14 2.27 -1.62; In -0.44 2.02 2.03; O -1.33 0.75 -2.58; O -1.72 -2.53 -0.73; O 2.16 -0.98 2.49", "imaginary_wavenumber_cm⁻¹": 133}, "end": {"hydrogen_is": "H on metal", "hydrogen": [{"nearest_O_Å": 2.279, "its_metals": "Sb at 1.71 Å (4 O)", "Bader_charge_e": -0.29}]}, "end_over_the_start_eV": {"r²SCAN": 0.38, "HSE06": 0.33, "DD-PBE0": 0.33, "HISS": 0.35, "HSE06, relaxed": 0.33}, "barrier_eV": {"r²SCAN": 0.94, "HSE06": 0.99, "DD-PBE0": 0.98, "HISS": 1.16, "HSE06, relaxed": 0.98}, "barrier's_range_across_methods": {"eV": 0.23, "percent_of_their_mean": 22}, "zero-point_change_eV": -0.04, "other_saddles_that_slow_it": [{"over_r²SCAN's_highest_eV": {"r²SCAN": -0.05, "HSE06": -0.04, "DD-PBE0": -0.04, "HISS": -0.08}, "imaginary_wavenumber_cm⁻¹": 115, "zero-point_change_eV": -0.04, "prefactor_THz": {"100 °C": 20.0, "250 °C": 18.0, "400 °C": 18.0}}], "rates": {"100 °C": {"prefactor_THz": 16.0, "log10_of_the_rate_per_second": {"r²SCAN": 0.5, "HSE06": -0.2, "DD-PBE0": -0.2, "HISS": -2.5, "HSE06, relaxed": -0.2}, "range_in_decades": 3.0, "H's_rate_over_D's": 1.0}, "250 °C": {"prefactor_THz": 14.0, "log10_of_the_rate_per_second": {"r²SCAN": 4.0, "HSE06": 3.5, "DD-PBE0": 3.6, "HISS": 1.9, "HSE06, relaxed": 3.6}, "range_in_decades": 2.1, "H's_rate_over_D's": 1.0}, "400 °C": {"prefactor_THz": 14.0, "log10_of_the_rate_per_second": {"r²SCAN": 6.0, "HSE06": 5.6, "DD-PBE0": 5.6, "HISS": 4.4, "HSE06, relaxed": 5.6}, "range_in_decades": 1.6, "H's_rate_over_D's": 1.0}}, "notes": ["Its rates, and H's over D's (in r²SCAN), count the other saddle given too, while the barrier and the prefactor beside them are those of r²SCAN's highest alone. A height over it is from single points at both saddles, as the search left them, with spin tested only at a narrow gap. Relaxed HSE06 takes HSE06's."]}]}], "note_on_the_runs": "A run of rough relaxations has up to four, with the time of all and the steps of the longest.", "run_times": ["rough r²SCAN relaxations of a search, in our DFT code, 64 runs (160 atoms): 446 to 2,090 s each on 4 vCPUs (AMD EPYC, Intel Xeon).", "rough r²SCAN bands, with their saddles and descents, in our DFT code, 81 runs (160 atoms): 173 to 5,569 s each on 4 vCPUs (AMD EPYC, Intel Xeon).", "r²SCAN saddle search and single point, in our DFT code, 4 runs (160 atoms): 207 to 422 s each on 8 vCPUs (AMD EPYC, Intel Xeon).", "single points in HSE06, DD-PBE0, HISS, with the search for lower states, in our DFT code, 6 runs (160 atoms): 38 to 53 s each on one H100.", "HSE06 saddle search and single point, in our DFT code, 3 runs (160 atoms): 34 to 41 s each on one H100.", "r²SCAN relaxation and single point, in our DFT code, 3 runs (160 atoms): 199 to 254 s each on 8 vCPUs (AMD EPYC, Intel Xeon).", "HSE06 relaxation and single point, in our DFT code, 3 runs (160 atoms): 27 to 28 s each on one H100.", "the whole cell's rough r²SCAN force constants, by finite differences, in our DFT code, 5 runs (160 atoms): 184 to 246 s each on one H100.", "single points in r²SCAN, HSE06, DD-PBE0, HISS, with the search for lower states, in our DFT code, 2 runs (160 atoms): 38 to 58 s each on one H100."]}